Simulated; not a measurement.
{"subject": "a clean grain boundary", "material": "RhAl (CsCl type)", "boundary": "Σ77 (645)[11-2] symmetric tilt boundary", "method": "Plane-wave PAW DFT in our DFT code, at 0 K, without vibrations or spin–orbit coupling. The cell is a periodic bicrystal of 140 atoms, with two equivalent boundaries about 12 Å apart. r²SCAN relaxed its atoms (to 0.01 eV/Å, from a shaken start in place of the program's test for saddles) and its third vector, with the other two held at r²SCAN's bulk lattice. The boundary's energy is the bicrystal's excess over the perfect crystal, on the same k-points in the plane. The work of separation is the energy to part one boundary into two faces in the same repeat, so it has no plastic work and no larger reconstruction. The faces are as the cut leaves them, and may keep part of the boundary. r²SCAN relaxed the faces on a coarser mesh, and their energy is on the bicrystal's. The values in PBEsol and RPBE are single points on r²SCAN's structures, scaled evenly to each method's own bulk volume. The bicrystal's mesh has 44 k-points, a Gaussian smearing of 0.15 eV is extrapolated to none, and the smooth cutoff's middle is 450 eV in r²SCAN, 450 eV in PBEsol and 450 eV in RPBE. The search for lower electronic states was on for these energies.", "search": "Potentials only proposed the structures. 970 trials, many with annealing, varied the grains' slide and the boundary's number of atoms, in one coincidence cell alone, at the crystal's own composition. Most ran on the learned potential NEP89, and the learned potential PET-MAD ranked the best. The first two searches, which were independent, ended on the same energy. r²SCAN relaxed 3 candidates, and this is the lowest that ended soundly, or the simplest within 0.003 J/m² plus 0.7% of it. The cut is the weakest that the potential found among 114 flat and wavy ones, with the two weakest compared in r²SCAN.", "lab_check": "Our energies of conducting compounds' boundaries have no lab check, as we found no usable measurement.", "our_tests": "These are of samples from all our crystals. Of 62 boundaries searched again, about three times as long and from other seeds, 4 fell by 3 to 5% in energy and no other by over 1%. In 30, grains 1.7 times as thick changed the energy by 1.3% on average (at most 6.5%), and the excess volume by 0.03 Å (10% of its mean). Relaxing 13 again, with no symmetry and the program's own tolerances and test for saddles, left 12 within 0.5%, while one grain of the other transformed. On six, VASP's r²SCAN was within 3% of our DFT code's in the work of separation, and in the energy within 4%, or 0.003 J/m² for a twin of 0.02.", "doubts": ["Its work of separation is an upper bound, as a larger repeat or a further search may find a weaker cut."], "geometry": {"relation": "The upper grain is the lower one turned by 180° about the boundary's normal.", "disorientation_deg": 55.1, "lower_grain's_directions": {"x": "[11-2]", "y": "[-13 17 2]"}, "r²SCAN_lattice_constants_A": [2.979, 2.979, 2.979], "in_series": ["symmetric tilt about [11-2], at 161.4° (the tilt angle, which is 0° on (1-10))"]}, "boundary_energy_J_m2": {"r²SCAN": 1.726, "PBEsol": 1.692, "RPBE": 1.47}, "work_of_separation_J_m2": {"r²SCAN": 3.12, "PBEsol": 3.3, "RPBE": 2.51}, "agreement": "The methods agree on the sign of the boundary's energy, and span 15% of r²SCAN's value. The methods agree on the sign of the work of separation, and span 25% of r²SCAN's value.", "r²SCAN_form": {"about": "A bond joins unlike atoms within 3.22 Å, so any between like atoms go uncounted. An atom is disturbed if its nearest shells, of twelve or more atoms, lie, as a root mean square, over a tenth of the shortest bond from their places in either grain. A hole's radius is the distance from its middle to the nearest nucleus. Counts are for one boundary.", "excess_volume_A3_per_A2": 0.45, "repeat_in_coincidence_cells": 1, "repeat's_area_A2": 77.8, "the_boundary's_plane_is": "no mirror or glide plane", "disturbed_atoms_per_nm2": 33.4, "net_bonds_missing_per_nm2": 12.8, "bonds_cut_in_separation_per_nm2": 25.7, "shortest_distances_A": {"bicrystal": {"Al–Al": 2.4, "Al–Rh": 2.4, "Rh–Rh": 2.59}, "bulk": {"Al–Al": 2.98, "Al–Rh": 2.58, "Rh–Rh": 2.98}}, "roomiest_hole's_radius_A": {"bicrystal": 2.22, "bulk": 1.67}}, "r²SCAN_sites": {"about": "The 12 most disturbed of the boundary's unlike sites, and then the bulk's.", "columns": ["element", "height_over_the_boundary_A", "in_each_repeat", "bonds", "shortest_bond_A", "mean_bond_A", "voronoi_volume_A3"], "rows": [["Rh", 0.09, 1, 7, 2.59, 2.62, 15.1], ["Rh", 0.08, 1, 6, 2.42, 2.51, 13.4], ["Al", 0.05, 1, 6, 2.46, 2.57, 14.3], ["Al", 0.07, 1, 10, 2.55, 2.85, 16.6], ["Rh", 0.14, 1, 9, 2.65, 2.77, 16.5], ["Al", 0.06, 1, 8, 2.53, 2.72, 15.6], ["Rh", 0.74, 1, 8, 2.54, 2.72, 16.5], ["Al", -1.11, 1, 7, 2.4, 2.57, 13.0], ["Al", 1.29, 1, 7, 2.4, 2.56, 12.9], ["Al", -1.18, 1, 7, 2.54, 2.68, 14.7], ["Rh", -1.23, 1, 7, 2.41, 2.6, 13.5], ["Rh", 1.37, 1, 7, 2.42, 2.61, 13.6], ["Rh", "bulk", null, 8, 2.58, 2.58, 13.2], ["Al", "bulk", null, 8, 2.58, 2.58, 13.2]]}, "r²SCAN_other_forms": [{"repeat_in_coincidence_cells": 1, "boundary_energy_J_m2": 1.752, "excess_volume_A3_per_A2": 0.44}, {"repeat_in_coincidence_cells": 1, "boundary_energy_J_m2": 1.811, "excess_volume_A3_per_A2": 0.46}], "r²SCAN_structure": {"about": "The relaxed bicrystal, in Cartesian Å. One boundary lies at z = 12.33, and the other at about 0.", "cell": [[7.296, 0.0, 0.0], [1.216, 10.67, 0.0], [0.0, 0.0, 24.654]], "atoms": ["Al 1.84 6.38 0.05", "Al 5.46 4.38 0.06", "Al 1.93 2.37 0.07", "Rh 6.69 2.17 0.08", "Rh 3.13 0.06 0.09", "Rh 7.92 8.73 0.14", "Rh 4.33 6.70 0.74", "Al 5.48 0.27 1.29", "Rh 0.65 4.50 1.37", "Al 3.06 8.90 1.39", "Rh 4.23 2.49 1.53", "Al 6.72 6.78 1.57", "Rh 0.66 0.40 1.86", "Al 3.10 4.70 1.89", "Rh 5.52 8.98 2.21", "Al 6.69 2.61 2.46", "Rh 1.84 6.94 2.49", "Al 3.05 0.56 2.65", "Rh 5.47 4.84 2.84", "Al 7.95 9.13 2.94", "Rh 1.85 2.75 3.25", "Al 4.29 7.03 3.28", "Rh 5.50 0.68 3.65", "Al 0.63 4.98 3.74", "Rh 3.07 9.25 3.88", "Al 4.26 2.90 4.02", "Rh 6.72 7.18 4.19", "Al 0.66 0.81 4.37", "Rh 3.06 5.13 4.54", "Al 5.50 9.38 4.71", "Rh 6.71 3.03 4.93", "Al 1.85 7.32 5.03", "Rh 3.07 0.94 5.25", "Al 5.49 5.25 5.38", "Rh 7.93 9.54 5.57", "Al 1.86 3.16 5.74", "Rh 4.29 7.45 5.89", "Al 5.50 1.09 6.13", "Rh 0.64 5.37 6.24", "Al 3.06 9.67 6.38", "Rh 4.29 3.30 6.59", "Al 6.71 7.60 6.76", "Rh 0.63 1.23 6.93", "Al 3.08 5.51 7.10", "Rh 5.49 9.82 7.26", "Al 6.73 3.43 7.45", "Rh 1.85 7.73 7.54", "Al 3.07 1.37 7.81", "Rh 5.50 5.63 7.93", "Al 7.90 9.95 8.14", "Rh 1.88 3.56 8.30", "Al 4.29 7.84 8.46", "Rh 5.49 1.51 8.64", "Al 7.95 5.77 8.73", "Rh 3.05 10.07 8.86", "Al 4.30 3.72 9.22", "Rh 6.71 8.00 9.25", "Al 0.62 1.62 9.58", "Rh 3.10 5.88 9.64", "Al 5.50 10.18 9.86", "Rh 6.75 3.81 9.97", "Al 1.86 8.12 10.02", "Rh 3.05 1.79 10.32", "Al 5.48 6.05 10.53", "Rh 7.88 10.35 10.66", "Rh 4.31 8.22 10.96", "Al 1.95 3.96 11.00", "Rh 7.92 6.19 11.10", "Al 5.47 1.91 11.15", "Al 3.06 10.46 11.22", "Al 6.68 4.29 12.38", "Al 3.05 6.29 12.38", "Al 6.58 8.30 12.40", "Rh 1.83 8.50 12.41", "Rh 5.38 10.61 12.42", "Rh 0.59 1.94 12.47", "Rh 4.19 3.97 13.06", "Al 3.03 10.40 13.62", "Rh 7.86 6.17 13.69", "Al 5.45 1.77 13.71", "Rh 4.29 8.18 13.86", "Al 1.79 3.89 13.90", "Rh 7.85 10.27 14.19", "Al 5.41 5.97 14.22", "Rh 2.99 1.69 14.53", "Al 1.82 8.06 14.79", "Rh 6.67 3.73 14.81", "Al 5.46 10.11 14.98", "Rh 3.04 5.83 15.16", "Al 0.56 1.54 15.27", "Rh 6.66 7.92 15.58", "Al 4.23 3.64 15.61", "Rh 3.01 9.99 15.98", "Al 7.88 5.69 16.07", "Rh 5.44 1.42 16.21", "Al 4.25 7.77 16.35", "Rh 1.79 3.49 16.52", "Al 7.85 9.86 16.69", "Rh 5.45 5.54 16.87", "Al 3.01 1.29 17.03", "Rh 1.81 7.64 17.26", "Al 6.66 3.35 17.36", "Rh 5.44 9.73 17.58", "Al 3.02 5.42 17.70", "Rh 0.58 1.13 17.89", "Al 6.65 7.51 18.07", "Rh 4.22 3.22 18.22", "Al 3.01 9.58 18.46", "Rh 7.87 5.30 18.57", "Al 5.45 1.00 18.70", "Rh 4.22 7.37 18.91", "Al 1.81 3.07 19.08", "Rh 7.88 9.44 19.26", "Al 5.44 5.16 19.43", "Rh 3.02 0.85 19.59", "Al 1.78 7.24 19.78", "Rh 6.66 2.94 19.87", "Al 5.44 9.30 20.14", "Rh 3.01 5.04 20.26", "Al 0.61 0.72 20.47", "Rh 6.63 7.11 20.63", "Al 4.22 2.83 20.79", "Rh 3.02 9.17 20.97", "Al 0.56 4.90 21.06", "Rh 5.46 0.60 21.18", "Al 4.21 6.95 21.55", "Rh 1.81 2.67 21.57", "Al 7.89 9.05 21.91", "Rh 5.41 4.79 21.96", "Al 3.01 0.49 22.19", "Rh 1.76 6.86 22.29", "Al 6.65 2.55 22.35", "Rh 5.46 8.88 22.65", "Al 3.03 4.62 22.86", "Rh 0.63 0.32 22.98", "Rh 4.20 2.45 23.28", "Al 6.57 6.71 23.33", "Rh 0.59 4.48 23.43", "Al 3.04 8.76 23.47", "Al 5.45 0.21 23.55"]}, "run_times": ["search for the boundary's low forms, on the learned potential NEP89 (in LAMMPS) and the learned potential PET-MAD, 2 runs: 579 to 1,408 s each on 16 vCPUs (AMD EPYC).", "r²SCAN relaxation of the bulk, in our DFT code (2 atoms): 17 s on 16 vCPUs (AMD EPYC).", "r²SCAN relaxation of one form of the boundary, with single points of it and of the perfect crystal, in our DFT code, 3 runs (140 to 144 atoms): 188 to 325 s each on 32 vCPUs (AMD EPYC).", "r²SCAN single points of the bicrystal and the perfect crystal, in our DFT code, 3 runs (140 to 144 atoms): 683 to 851 s each on 32 vCPUs (AMD EPYC).", "search for the weakest cut, on the learned potential PET-MAD (140 atoms): 146 s on 16 vCPUs (AMD EPYC).", "r²SCAN relaxation and single point of the cleaved cell, in our DFT code, 2 runs (140 atoms): 685 to 699 s each on 32 vCPUs (AMD EPYC).", "PBEsol relaxation of the bulk, in our DFT code (2 atoms): 13 s on 16 vCPUs (AMD EPYC).", "PBEsol single points of the bicrystal and the perfect crystal, in our DFT code (140 atoms): 221 s on 32 vCPUs (AMD EPYC).", "PBEsol single point of the cleaved cell, in our DFT code (140 atoms): 571 s on 32 vCPUs (Intel Xeon).", "RPBE relaxation of the bulk, in our DFT code (2 atoms): 14 s on 16 vCPUs (AMD EPYC).", "RPBE single points of the bicrystal and the perfect crystal, in our DFT code (140 atoms): 536 s on 32 vCPUs (AMD EPYC).", "RPBE single point of the cleaved cell, in our DFT code (140 atoms): 443 s on 32 vCPUs (AMD EPYC)."]}